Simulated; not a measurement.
{"formula": "Y2PdSn4", "space_group": "Amm2", "property": "Bader charges", "method": {"name": "r²SCAN, with Bader's analysis of the density", "program": "our DFT code", "known_error": "In our tests on over 100 crystals, our DFT code's and VASP's mean charges of an element differed by 0.01 e in the median, and by about 0.3 e at most, in perchlorates, where our DFT code's match a calculation with all the electrons."}, "notes": ["Sites are numbered by element in the order of the structure's list, and are given only where an element's atoms differ by 0.05 e or more.", "A Bader charge is not an oxidation state: in a salt it's usually smaller, and in an alloy it also counts how the atoms share the space.", "Our own script averages the atoms' charges, and gives any maximum of the density on a bond between two like atoms of a non-metal or metalloid to those atoms.", "Electrons between the atoms, as in an electride, count as an atom's unless the density has a maximum there.", "The values leave out spin–orbit coupling."], "structure": {"cell": {"a": 4.365, "b": 4.339, "c": 18.478}, "sites": [["Y", "2a", 0, 0, 0], ["Y", "2b", 0.5, 0, 0.2144], ["Pd", "2a", 0, 0, 0.7837], ["Sn", "2a", 0, 0, 0.3701], ["Sn", "2a", 0, 0, 0.6452], ["Sn", "2b", 0.5, 0, 0.545], ["Sn", "2b", 0.5, 0, 0.868]], "relaxed_in": "r²SCAN", "starting_structure": "a guess, made by putting other elements into another crystal's structure, and relaxing or resizing it with learned potentials"}, "values": {"mean_charges_e": {"Y": 1.65, "Pd": -1.11, "Sn": -0.54}, "charges_of_unlike_sites_e": {"Y1": 1.58, "Y2": 1.72, "Sn1": -0.26, "Sn2": -0.83, "Sn3": -0.81, "Sn4": -0.27}, "mean_basin_volumes_Å3": {"Y": 17.7, "Pd": 23.1, "Sn": 29.1}}, "ground_state": {"method": "r²SCAN", "program": "our DFT code", "energy_above_hull_meV_per_atom": 54, "magnetic_order": "none"}, "run_times": {"this_property": ["Our DFT code, r²SCAN single point with Bader charges (7 atoms, 540 k-points): 36 s on 4 vCPUs (AMD EPYC)."]}}